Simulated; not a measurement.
{"material": "P-6m2 GaSe(0001) on P6₃/mmc K₃As(0001)", "family": "junctions of semiconductors and insulators", "design": {"substrate": "K3As", "film": "GaSe", "fit": 1}, "method": "One abrupt interface between two stoichiometric slabs in vacuum, at 0 K, with the film strained to the substrate. Indices are on the axes of each space group's standard setting. Each crystal was relaxed beforehand in r²SCAN+rVV10 in VASP. The learned potential PET-MAD ranked its faces and endings, and with D3 chose the arrangement, and but for magnetic metals and some other magnets set the film's thinning and inner displacements and each slab's far face, which DFT holds as they are. r²SCAN+rVV10 in our DFT code (PAW, 480 eV, dipole correction) relaxed up to 6 Å on each side of the interface, and the same atoms of each slab alone, for up to three pairs of endings. The values are those of the pair with the highest work of separation less the cost of its two cuts, which is the potential's less what the bare slabs gain in DFT. Band edges are those of the unstrained bulk crystals in HSE06, plus any spin–orbit shift from r²SCAN in VASP, lined up by the atoms' potentials in each slab's middle, and followed to the interface along any field there.", "check_against_measurements": {"summary": "The valence offsets were compared with published measurements on 103 pairs, whatever face was measured, and the conduction offsets on 40, many of them derived from measured gaps. They were 0.91 and 0.93 eV off (root mean square). Half of the valence offsets were within 0.38 eV, but 19 missed by over 1 eV, and the worst by 3.9 eV. Sorted afterwards, those with a face that is said to be made neutral by a partly filled plane, or with a warning of a field, did no better than predicting no change, and those with a gap of over 6 eV were about 1.2 eV off. The work and the dipole are unchecked. About a fifth of the library was added after this comparison: most of its magnets, ordered alloys and semimetals, every crystal of over 24 atoms, and those with Pr, Nd or a noble gas.", "properties": {"valence offset": {"bar": "missed, with a mean error in a change of 0.92 eV, against a bar of 0.35 and 1.76 for predicting no change", "least_change_taken_as_resolved": "0.95 eV"}, "conduction offset": {"bar": "missed, with a mean error in a change of 0.70 eV, against a bar of 0.35 and 1.42 for predicting no change", "least_change_taken_as_resolved": "0.95 eV"}}}, "warnings": ["Nothing tests how far the two crystals would react in time, or whether this interface could be grown. Other faces, endings or oxygen contents can give very different values."], "caution": "Some of these results are doubtful; see the notes after them.", "substrate": {"formula": "K3As", "space_group": "P6_3/mmc", "lattice_lengths_A": [5.755, 5.755, 10.17], "face": "(0001)", "cells_in_the_ending": 1, "outer_planes_before_relaxing": "K, KAs at 1.7 Å", "on_the_relaxed_bare_face": "each element's outermost atom lies at a depth of 0.0 Å for K and 1.8 Å for As", "hse06_gap_eV": 0.73, "r2scan_rvv10_gap_without_spin_orbit_coupling_eV": 0.5, "spin_orbit_coupling_included": true, "bare_ionisation_energy_eV": 2.42, "bare_electron_affinity_eV": 1.69}, "film": {"formula": "GaSe", "space_group": "P-6m2", "lattice_lengths_A": [3.76, 3.76, 16.028], "face": "(0001)", "cells_in_the_ending": 1, "outer_planes_before_relaxing": "Se, Ga at 1.2 Å", "on_the_relaxed_bare_face": "each element's outermost atom lies at a depth of 0.0 Å for Se and 1.2 Å for Ga", "note": "The lattice lengths are the unstrained crystal's, and the bare levels the strained film's.", "hse06_gap_eV": 1.78, "r2scan_rvv10_gap_without_spin_orbit_coupling_eV": 1.39, "spin_orbit_coupling_included": true, "bare_ionisation_energy_eV": 5.43, "bare_electron_affinity_eV": 3.65}, "fit": "7 cells of GaSe(0001) on 3 of K₃As(0001), with [5-4-10] along [1-100], in 86.0 Å² and 172 atoms; the film is strained by +0.2% and +0.2% in the plane and +0.0% along its normal", "values": {"valence_offset_eV": -1.17, "conduction_offset_eV": -0.12, "work_of_separation_J_per_m2": 0.3, "shortest_distance_across_A": 3.36, "interface_dipole_eV": 1.84, "alignment": "between types I and II, as the two conduction edges are nearly level"}, "standard_errors": {"valence_offset_eV": 0.2, "conduction_offset_eV": 0.2, "interface_dipole_eV": 0.2, "shortest_distance_across_A": 0.02}, "definitions": {"valence_offset_eV": "The film's valence edge less the substrate's.", "conduction_offset_eV": "The film's conduction edge less the substrate's.", "work_of_separation_J_per_m2": "The energy to part the interface into two relaxed slabs, with the film still strained.", "shortest_distance_across_A": "The shortest distance between an atom of the substrate and one of the film.", "interface_dipole_eV": "How far joining raises the film's levels against the substrate's, from where a common vacuum level puts them.", "standard_errors": "Rough allowances for tied endings, a field in a slab, charge in r²SCAN's bands or a semimetal's gap on the k-mesh. They aren't statistical, and leave out the method's own error."}, "search": ["the learned potential PET-MAD, with D3's dispersion, relaxed 32 placings of 2 pairs of endings, and has a work of separation of 0.46 J/m² for this one", "K₃As ends, before relaxing and in one cell of its face, in K, KAs at 1.7 Å", "GaSe ends, before relaxing and in one cell of its face, in Se, Ga at 1.2 Å"], "other_endings": ["in the same DFT with GaSe ending in another arrangement of the same planes, which ranks 0.00 J/m² behind: valence offset −1.17 eV, conduction offset −0.12 eV, dipole +1.83 eV and work of separation 0.30 J/m², with a bare ionisation energy of 5.42 eV for GaSe and Se–K nearest across (its joined cell's furthest atom, of K, moved 1.06 Å; less sure, for charge in r²SCAN's own bands)", "another pair of endings ties with the first, in this ranking or in the potential's alone, so its values could have come first"], "bonding": "shortest distance across 3.36 Å (Se–K, the film's atom first); contacts within 1.17 times their covalent radii and 0.7 Å of both atoms' shortest: Se–K 8.1 per nm² at 3.36–3.72 Å", "structure": {"cell_A": [[0.0, 9.968, 0.0], [-8.632, -4.984, 0.0], [0.0, 0.0, 69.12]], "symbols": "K K As K K K As K K K As K K K As K K K As K K K As K K K As K K K As K K K As K K K As K K K As K K K As K K K As K K K As K K K As K Se Ga Ga Se Se Ga Ga Se Se Ga Ga Se Se Ga Ga Se Se Ga Ga Se Se Ga Ga Se Se Ga Ga Se Se Ga Ga Se Se Ga Ga Se Se Ga Ga Se Se Ga Ga Se Se Ga Ga Se Se Ga Ga Se Se Ga Ga Se Se Ga Ga Se Se Ga Ga Se Se Ga Ga Se Se Ga Ga Se Se Ga Ga Se Se Ga Ga Se Se Ga Ga Se Se Ga Ga Se Se Ga Ga Se Se Ga Ga Se Se Ga Ga Se Se Ga Ga Se Se Ga Ga Se Se Ga Ga Se", "substrate_atoms": 60, "positions_from_the_learned_potential_A": [[-5.75, 3.33, 6.8], [-5.75, 0.0, 8.55], [-2.88, 1.65, 8.55], [-5.76, 3.32, 10.29], [-2.88, 1.66, 11.98], [-5.75, 0.0, 13.69], [-5.75, 3.32, 13.69], [-2.88, 1.66, 15.4], [-5.75, 3.32, 17.06], [-5.75, 0.0, 18.77], [-2.88, 1.66, 18.77], [-5.75, 3.32, 20.48], [-2.88, 1.66, 22.15], [-5.75, 0.0, 23.86], [-5.75, 3.32, 23.86], [-2.88, 1.66, 25.57], [-5.52, 3.11, 27.39], [-5.83, -0.03, 29.92], [-2.81, 1.57, 28.85], [-6.49, 3.73, 30.73], [-8.63, -1.66, 6.8], [-8.63, 4.98, 8.55], [-5.76, 6.64, 8.55], [-0.0, 3.32, 10.29], [-5.75, -3.32, 11.98], [0.0, 0.0, 13.69], [-8.63, -1.66, 13.69], [-5.75, -3.32, 15.4], [-8.63, -1.66, 17.06], [0.0, 0.0, 18.77], [-5.75, -3.32, 18.77], [-8.63, -1.66, 20.48], [-5.75, -3.32, 22.15], [0.0, 0.0, 23.86], [-8.63, -1.66, 23.86], [-5.75, -3.32, 25.57], [-8.59, -1.36, 27.44], [-0.02, 9.95, 27.91], [-5.88, 6.57, 28.86], [-0.03, 2.28, 30.79], [-2.87, -1.66, 6.8], [-2.87, 4.98, 8.55], [-0.01, 6.64, 8.55], [-2.88, -1.66, 10.29], [-8.63, 1.66, 11.98], [-2.88, 4.98, 13.69], [-2.88, 8.31, 13.69], [-8.63, 1.66, 15.4], [-2.88, 8.31, 17.06], [-2.88, 4.98, 18.77], [-8.63, 1.66, 18.77], [-2.88, 8.31, 20.48], [-8.63, 1.66, 22.15], [-2.88, 4.98, 23.86], [-2.88, 8.31, 23.86], [-8.63, 1.66, 25.57], [-3.19, -1.77, 27.41], [-2.88, 4.96, 29.73], [-0.0, 6.77, 28.87], [-2.24, -1.24, 30.74], [-3.57, 2.71, 62.32], [-3.16, 4.84, 61.17], [-3.15, 4.84, 58.73], [-3.56, 2.7, 57.57], [-3.16, 4.85, 54.29], [-1.51, 3.42, 53.14], [-1.51, 3.42, 50.71], [-3.16, 4.85, 49.55], [-3.56, 2.71, 46.28], [-3.15, 4.84, 45.12], [-3.15, 4.84, 42.69], [-3.56, 2.7, 41.54], [-3.16, 4.85, 38.26], [-1.51, 3.42, 37.12], [-1.51, 3.43, 34.67], [-3.15, 4.85, 33.47], [-6.03, -0.14, 62.32], [-5.62, 1.99, 61.17], [-5.62, 1.99, 58.73], [-6.03, -0.14, 57.57], [-5.62, 2.0, 54.29], [-3.98, 0.57, 53.14], [-3.98, 0.57, 50.71], [-5.62, 2.0, 49.55], [-6.03, -0.14, 46.28], [-5.62, 1.99, 45.12], [-5.62, 1.99, 42.69], [-6.03, -0.14, 41.54], [-5.62, 2.0, 38.26], [-3.98, 0.58, 37.12], [-3.97, 0.56, 34.67], [-5.61, 1.99, 33.46], [-2.33, -0.85, 62.32], [-1.92, 1.28, 61.17], [-1.92, 1.28, 58.73], [-2.33, -0.86, 57.57], [-1.92, 1.29, 54.29], [-0.28, -0.14, 53.14], [-0.28, -0.14, 50.71], [-1.92, 1.29, 49.55], [-2.33, -0.85, 46.28], [-1.92, 1.28, 45.12], [-1.92, 1.28, 42.69], [-2.33, -0.86, 41.54], [-1.92, 1.29, 38.26], [-0.28, -0.14, 37.13], [-0.29, -0.13, 34.71], [-1.92, 1.28, 33.48], [-8.5, -2.99, 62.32], [-8.09, -0.85, 61.17], [-8.08, -0.86, 58.73], [-8.5, -2.99, 57.57], [-8.09, -0.85, 54.29], [-6.44, -2.27, 53.14], [-6.44, -2.27, 50.71], [-8.09, -0.85, 49.55], [-8.5, -2.99, 46.28], [-8.09, -0.85, 45.12], [-8.09, -0.86, 42.69], [-8.5, -2.99, 41.54], [-8.09, -0.85, 38.26], [-6.44, -2.27, 37.12], [-6.44, -2.26, 34.67], [-8.07, -0.83, 33.48], [-4.8, 6.27, 62.32], [-4.39, -1.57, 61.17], [-4.38, -1.57, 58.73], [-4.8, 6.26, 57.57], [-4.39, -1.56, 54.29], [-2.74, 6.98, 53.14], [-2.74, 6.98, 50.71], [-4.39, -1.56, 49.55], [-4.8, 6.27, 46.28], [-4.39, -1.57, 45.12], [-4.39, -1.57, 42.69], [-4.8, 6.26, 41.54], [-4.39, -1.56, 38.26], [-2.74, 6.98, 37.12], [-2.75, 6.98, 34.67], [-4.39, -1.56, 33.46], [-1.1, 5.55, 62.32], [-0.69, 7.69, 61.17], [-0.69, 7.69, 58.73], [-1.1, 5.55, 57.57], [-0.69, 7.69, 54.29], [-7.68, 1.29, 53.14], [-7.68, 1.29, 50.71], [-0.69, 7.69, 49.55], [-1.1, 5.55, 46.28], [-0.69, 7.69, 45.12], [-0.69, 7.69, 42.69], [-1.1, 5.55, 41.54], [-0.69, 7.69, 38.26], [-7.68, 1.29, 37.12], [-7.66, 1.3, 34.67], [-0.67, 7.71, 33.49], [-7.27, 3.42, 62.32], [-6.86, 5.55, 61.17], [-6.85, 5.55, 58.73], [-7.26, 3.42, 57.57], [-6.85, 5.56, 54.29], [-5.21, 4.13, 53.14], [-5.21, 4.13, 50.71], [-6.85, 5.56, 49.55], [-7.26, 3.42, 46.28], [-6.85, 5.55, 45.12], [-6.85, 5.55, 42.69], [-7.26, 3.42, 41.54], [-6.85, 5.56, 38.26], [-5.21, 4.13, 37.12], [-5.2, 4.13, 34.67], [-6.88, 5.57, 33.5]], "relaxed_positions_A": [[-5.75, 3.33, 6.8], [-5.75, 0.0, 8.55], [-2.88, 1.65, 8.55], [-5.76, 3.32, 10.29], [-2.88, 1.66, 11.98], [-5.75, 0.0, 13.69], [-5.75, 3.32, 13.69], [-2.88, 1.66, 15.4], [-5.75, 3.32, 17.06], [-5.75, 0.0, 18.77], [-2.88, 1.66, 18.77], [-5.75, 3.32, 20.48], [-2.88, 1.66, 22.15], [-5.75, 0.0, 23.86], [-5.75, 3.32, 23.86], [-2.88, 1.66, 25.57], [-5.52, 3.13, 27.36], [-5.82, -0.02, 29.85], [-2.81, 1.57, 28.89], [-6.47, 3.72, 30.7], [-8.63, -1.66, 6.8], [-8.63, 4.98, 8.55], [-5.76, 6.64, 8.55], [-0.0, 3.32, 10.29], [-5.75, -3.32, 11.98], [0.0, 0.0, 13.69], [-8.63, -1.66, 13.69], [-5.75, -3.32, 15.4], [-8.63, -1.66, 17.06], [0.0, 0.0, 18.77], [-5.75, -3.32, 18.77], [-8.63, -1.66, 20.48], [-5.75, -3.32, 22.15], [0.0, 0.0, 23.86], [-8.63, -1.66, 23.86], [-5.75, -3.32, 25.57], [-8.6, -1.36, 27.4], [-0.02, 9.95, 27.87], [-5.89, 6.57, 28.88], [-0.03, 2.3, 30.76], [-2.87, -1.66, 6.8], [-2.87, 4.98, 8.55], [-0.01, 6.64, 8.55], [-2.88, -1.66, 10.29], [-8.63, 1.66, 11.98], [-2.88, 4.98, 13.69], [-2.88, 8.31, 13.69], [-8.63, 1.66, 15.4], [-2.88, 8.31, 17.06], [-2.88, 4.98, 18.77], [-8.63, 1.66, 18.77], [-2.88, 8.31, 20.48], [-8.63, 1.66, 22.15], [-2.88, 4.98, 23.86], [-2.88, 8.31, 23.86], [-8.63, 1.66, 25.57], [-3.18, -1.78, 27.37], [-2.88, 4.96, 29.69], [-0.02, 6.79, 28.89], [-2.26, -1.27, 30.72], [-3.56, 2.7, 62.31], [-3.15, 4.84, 61.16], [-3.15, 4.84, 58.71], [-3.56, 2.7, 57.56], [-3.15, 4.84, 54.28], [-1.51, 3.42, 53.13], [-1.51, 3.42, 50.7], [-3.15, 4.84, 49.54], [-3.56, 2.7, 46.27], [-3.15, 4.84, 45.11], [-3.15, 4.84, 42.68], [-3.56, 2.7, 41.52], [-3.15, 4.84, 38.25], [-1.51, 3.43, 37.1], [-1.51, 3.43, 34.67], [-3.15, 4.85, 33.47], [-6.03, -0.14, 62.31], [-5.62, 1.99, 61.16], [-5.61, 1.99, 58.71], [-6.02, -0.15, 57.56], [-5.62, 2.0, 54.28], [-3.97, 0.57, 53.13], [-3.97, 0.57, 50.7], [-5.62, 1.99, 49.54], [-6.03, -0.14, 46.27], [-5.61, 1.99, 45.11], [-5.61, 1.99, 42.68], [-6.02, -0.15, 41.52], [-5.62, 2.0, 38.25], [-3.97, 0.58, 37.1], [-3.96, 0.57, 34.67], [-5.6, 1.99, 33.5], [-2.33, -0.86, 62.31], [-1.92, 1.28, 61.16], [-1.91, 1.28, 58.71], [-2.32, -0.86, 57.56], [-1.92, 1.28, 54.28], [-0.27, -0.14, 53.13], [-0.27, -0.14, 50.7], [-1.92, 1.28, 49.54], [-2.33, -0.86, 46.27], [-1.91, 1.28, 45.11], [-1.91, 1.28, 42.68], [-2.32, -0.86, 41.52], [-1.92, 1.28, 38.25], [-0.27, -0.14, 37.12], [-0.28, -0.13, 34.71], [-1.91, 1.28, 33.49], [-8.49, -2.99, 62.31], [-8.08, -0.86, 61.16], [-8.08, -0.86, 58.71], [-8.49, -2.99, 57.56], [-8.08, -0.85, 54.28], [-6.44, -2.28, 53.13], [-6.44, -2.28, 50.7], [-8.08, -0.85, 49.54], [-8.49, -2.99, 46.27], [-8.08, -0.86, 45.11], [-8.08, -0.86, 42.68], [-8.49, -2.99, 41.52], [-8.08, -0.85, 38.25], [-6.43, -2.27, 37.11], [-6.44, -2.26, 34.68], [-8.08, -0.83, 33.51], [-4.8, 6.26, 62.31], [-4.38, -1.57, 61.16], [-4.38, -1.57, 58.71], [-4.79, 6.26, 57.56], [-4.38, -1.56, 54.28], [-2.74, 6.98, 53.13], [-2.74, 6.98, 50.7], [-4.38, -1.57, 49.54], [-4.79, 6.26, 46.27], [-4.38, -1.57, 45.11], [-4.38, -1.57, 42.68], [-4.79, 6.26, 41.52], [-4.38, -1.56, 38.25], [-2.74, 6.98, 37.1], [-2.74, 6.99, 34.67], [-4.39, -1.56, 33.48], [-1.1, 5.55, 62.31], [-0.69, 7.69, 61.16], [-0.68, 7.69, 58.71], [-1.09, 5.55, 57.56], [-0.68, 7.69, 54.28], [-7.67, 1.28, 53.13], [-7.67, 1.28, 50.7], [-0.68, 7.69, 49.54], [-1.09, 5.55, 46.27], [-0.68, 7.69, 45.11], [-0.68, 7.69, 42.68], [-1.09, 5.55, 41.52], [-0.68, 7.69, 38.25], [-7.67, 1.29, 37.11], [-7.66, 1.31, 34.68], [-0.67, 7.7, 33.51], [-7.26, 3.42, 62.31], [-6.85, 5.55, 61.16], [-6.85, 5.55, 58.71], [-7.26, 3.41, 57.56], [-6.85, 5.56, 54.28], [-5.2, 4.13, 53.13], [-5.2, 4.13, 50.7], [-6.85, 5.55, 49.54], [-7.26, 3.42, 46.27], [-6.85, 5.55, 45.11], [-6.85, 5.55, 42.68], [-7.26, 3.41, 41.52], [-6.85, 5.56, 38.25], [-5.2, 4.14, 37.1], [-5.19, 4.14, 34.67], [-6.87, 5.56, 33.52]], "largest_force_eV_per_A": 0.041}, "notes_on_the_results": {"warnings": ["In r²SCAN's narrower gaps the two crystals' bands overlap, so charge that passes between them may make the offsets too small."]}, "run_times": ["structure search with the learned potential PET-MAD and D3 (172 atoms): 286 s on 16 vCPUs (AMD EPYC).", "r²SCAN+rVV10 potentials and edges of a bulk crystal in our DFT code, 2 runs (8 atoms): 5 s each on 16 vCPUs (AMD EPYC).", "HSE06 band edges of a bulk crystal in our DFT code, 2 runs (8 atoms): 9 s each on 16 vCPUs (AMD EPYC).", "r²SCAN+rVV10 relaxation of a slab in our DFT code, 5 runs (60 to 172 atoms): 53 to 846 s each on 16 vCPUs (Intel Xeon).", "r²SCAN+rVV10 single point of a slab in our DFT code, 2 runs (172 atoms): 721 to 1,072 s each on 60 vCPUs (Intel Xeon).", "r²SCAN+rVV10 single point of a slab in our DFT code, 3 runs (60 to 112 atoms): 164 to 299 s each on 16 vCPUs (Intel Xeon)."]}